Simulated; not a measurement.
{"material": "R-3m Bi₄Se₃(0001) on R3m MoS₂(0001)", "family": "metals on semiconductors and insulators", "design": {"substrate": "MoS2 R3m", "film": "Bi4Se3", "fit": 1}, "method": "One abrupt interface between two stoichiometric slabs in vacuum, at 0 K, with the film strained to the substrate. Each crystal was relaxed beforehand in r²SCAN+rVV10 in VASP. The learned potential PET-MAD ranked its faces and endings, and with D3 chose the arrangement, and but for a ferromagnet set the film's thinning and inner displacements and each slab's far face, which DFT holds as they are. r²SCAN+rVV10 in our DFT code (PAW, 480 eV, dipole correction) relaxed up to 6 Å on each side of the interface, and the same atoms of each slab alone, for up to three pairs of endings. The values are those of the pair with the highest work of separation less what its two cuts cost in the potential. Band edges are those of the unstrained bulk crystals in HSE06, plus any spin–orbit shift from r²SCAN in VASP, lined up by the atoms' potentials in each slab's middle, and followed to the interface along any field there.", "check_against_measurements": {"summary": "The barriers were compared with published measurements on 249 pairs, whatever face was measured and with a pair's two barriers related by its measured gap, and were 0.45 eV off for electrons and 0.53 for holes (root mean square), with the largest misses on wide gaps. Their differences between two substrates under one metal beat predicting none, though for electrons only narrowly without the gaps of over 5 eV, but those between two metals on one substrate didn't: they were 0.44 eV off against 0.38, though 70% of those measured at 0.2 eV or more had the right sign. The works were compared with those of 62 pairs, mostly from liquid drops on ceramics or glass and then raised by 28% (the median by which the solid metals' calculated surface energies exceed their liquids' measured surface tensions), and were 0.76 J/m² too high on average, most of all on nitrides, SiC and diamond, and their differences were worse than predicting none (1.04 against 0.54 J/m²). The dipole is unchecked. Where two metals' barriers were calculated to differ by 0.65 eV or more, the measured difference was typically a third of that, so a ranking of metals is the calculation's, and may not hold in real contacts. The 25 electron barriers that were calculated at 0.6 eV or less, with 1.5 eV or more for holes, were 0.5 eV too low on average. About a fifth of the library was added after this comparison: most of its magnets, ordered alloys and semimetals, every crystal of over 24 atoms, and those with Pr, Nd or a noble gas. Eleven electron barriers with those metals, seven of them Cr's, were then 0.77 eV off, or 0.43 without Cr on BN, which was 2.2 eV too low. Three more were stopped unfinished.", "properties": {"electron barrier": {"bar": "missed, with an error in a change of substrate of 0.63 eV, against a bar of 0.40 and 1.31 for predicting no change", "least_change_taken_as_resolved": "0.65 eV"}, "hole barrier": {"bar": "missed, with an error in a change of substrate of 0.80 eV, against a bar of 0.40 and 1.71 for predicting no change", "least_change_taken_as_resolved": "0.8 eV"}}, "failed": {"a barrier's change between two metals on one substrate": "an error of 0.44 eV, against a bar of 0.40 and 0.38 for predicting no change", "work of separation": "an error in a change of 1.04 J/m², against a bar of 0.45 and 0.54 for predicting no change"}}, "known_limit": "Against measurements of liquid metals on crystals with a gap, this method's works of separation did worse than predicting no change. They are those of ideal, clean faces, and can be many times the measured ones, above all on diamond, SiC and nitrides. Where a line on other endings gives only their values, their warnings weren't printed. Such an ending may have a field, charge in its bands, next to no gap or rearranged atoms, as about half of those in a test of junctions did. Our DFT code often warns that a k-mesh, which is shifted off Γ, lacks the crystal's symmetry. For 107 bulk crystals with that warning, the HSE06 gaps were within 0.1 eV of VASP's. Its effect on the slabs is untested.", "warnings": ["Nothing tests whether the two crystals would react, or whether this interface could be grown. Other faces, endings or oxygen contents can give very different values."], "substrate": {"formula": "MoS2", "space_group": "R3m", "lattice_lengths_A": [3.178, 3.178, 18.608], "face": "(0001)", "cells_in_the_ending": 1, "outer_planes_before_relaxing": "S, Mo at 1.6 Å", "hse06_gap_eV": 1.41, "spin_orbit_coupling_included": true, "bare_ionisation_energy_eV": 5.74, "bare_electron_affinity_eV": 4.33}, "film": {"formula": "Bi4Se3", "space_group": "R-3m", "lattice_lengths_A": [4.275, 4.275, 40.73], "face": "(0001)", "cells_in_the_ending": 1, "outer_planes_before_relaxing": "Bi, Bi at 1.7 Å", "bare_work_function_eV": 4.29}, "fit": "4 cells of Bi₄Se₃(0001) on 7 of MoS₂(0001), with [2-1-10] along [41-50], in 61.2 Å² and 112 atoms; the film is strained by −1.7% and −1.7% in the plane and +3.1% along its normal", "values": {"electron_barrier_eV": 0.31, "hole_barrier_eV": 1.1, "work_of_separation_J_per_m2": 0.3, "shortest_distance_across_A": 3.44, "interface_dipole_eV": -0.35}, "standard_errors": {}, "definitions": {"electron_barrier_eV": "The substrate's conduction edge less the Fermi level.", "hole_barrier_eV": "The Fermi level less the substrate's valence edge.", "work_of_separation_J_per_m2": "The energy to part the interface into two relaxed slabs, with the film still strained.", "shortest_distance_across_A": "The shortest distance between an atom of the substrate and one of the film.", "interface_dipole_eV": "How far joining raises the film's levels against the substrate's, from where a common vacuum level puts them."}, "search": ["the learned potential PET-MAD, with D3's dispersion, relaxed 32 placings of 2 pairs of endings, and has a work of separation of 0.36 J/m² for this one", "MoS₂ ends, before relaxing and in one cell of its face, in S, Mo at 1.6 Å", "Bi₄Se₃ ends, before relaxing and in one cell of its face, in Bi, Bi at 1.7 Å"], "other_endings": ["in the same DFT with Bi₄Se₃ ending in Se, Bi at 1.5 Å, which ranks 0.04 J/m² behind: electron barrier 0.49 eV, hole barrier 0.92 eV, dipole −0.04 eV and work of separation 0.26 J/m²"], "bonding": "shortest distance across 3.44 Å (Bi–S, the film's atom first); contacts within 1.17 times their covalent radii and 0.7 Å of both atoms' shortest: none", "structure": {"cell_A": [[-1.589, 8.256, 0.0], [-6.355, -5.504, 0.0], [0.0, 0.0, 50.4]], "symbols": "S Mo S S Mo S S Mo S S Mo S S Mo S S Mo S S Mo S S Mo S S Mo S S Mo S S Mo S S Mo S S Mo S S Mo S S Mo S S Mo S S Mo S S Mo S S Mo S S Mo S S Mo S S Mo S S Mo S S Mo S S Mo S S Mo S S Mo S S Mo S Se Bi Se Bi Se Bi Bi Se Bi Se Bi Se Bi Bi Se Bi Se Bi Se Bi Bi Se Bi Se Bi Se Bi Bi", "substrate_atoms": 84, "positions_from_the_learned_potential_A": [[-3.18, -1.83, 7.09], [-3.18, 0.01, 8.65], [-3.18, -1.82, 10.2], [-4.77, -2.75, 13.23], [-4.77, -0.92, 14.79], [-4.77, -2.75, 16.34], [-4.77, -0.92, 19.44], [-3.18, -1.83, 20.99], [-4.77, -0.92, 22.55], [-3.17, -1.84, 25.57], [-3.17, -0.0, 27.12], [-3.17, -1.84, 28.65], [-4.77, 0.93, 7.09], [-4.77, 2.76, 8.65], [-4.77, 0.93, 10.2], [-6.36, 0.0, 13.23], [-6.36, 1.83, 14.79], [-6.36, 0.0, 16.34], [-6.36, 1.83, 19.44], [-4.77, 0.92, 20.99], [-6.36, 1.83, 22.55], [-4.76, 0.91, 25.57], [-4.75, 2.75, 27.13], [-4.75, 0.91, 28.68], [-1.59, 0.93, 7.09], [-1.59, 2.76, 8.65], [-1.59, 0.93, 10.2], [-3.18, 0.0, 13.23], [-3.18, 1.83, 14.79], [-3.18, 0.0, 16.34], [-3.18, 1.83, 19.44], [-1.59, 0.92, 20.99], [-3.18, 1.83, 22.55], [-1.58, 0.92, 25.57], [-1.58, 2.75, 27.13], [-1.58, 0.92, 28.68], [-3.18, 3.68, 7.09], [-3.18, 5.51, 8.65], [-3.18, 3.68, 10.2], [-4.77, 2.75, 13.23], [-4.77, 4.59, 14.79], [-4.77, 2.75, 16.34], [-4.77, 4.59, 19.44], [-3.18, 3.67, 20.99], [-4.77, 4.59, 22.55], [-3.16, 3.67, 25.57], [-3.16, 5.5, 27.12], [-3.16, 3.68, 28.68], [-6.36, 3.68, 7.09], [-4.77, -2.74, 8.65], [-6.36, 3.68, 10.2], [-0.0, 0.0, 13.23], [-6.36, -3.67, 14.79], [-7.94, 2.75, 16.34], [-6.36, -3.67, 19.44], [-6.36, 3.67, 20.99], [-6.36, -3.67, 22.55], [-6.34, 3.66, 25.57], [-4.76, -2.76, 27.12], [-6.33, 3.67, 28.68], [-6.36, -1.83, 7.09], [-6.36, 0.01, 8.65], [-6.36, -1.82, 10.2], [-1.59, 2.75, 13.23], [-1.59, 4.59, 14.79], [-1.59, 2.75, 16.34], [-1.59, 4.59, 19.44], [-6.36, -1.83, 20.99], [-1.59, 4.59, 22.55], [-6.34, -1.84, 25.57], [-6.34, -0.0, 27.13], [-6.34, -1.84, 28.68], [-1.59, 6.43, 7.09], [-0.0, 0.01, 8.65], [-1.59, 6.43, 10.2], [-3.18, 5.5, 13.23], [-1.59, -0.92, 14.79], [-3.18, 5.5, 16.34], [-1.59, -0.92, 19.44], [-1.59, 6.42, 20.99], [-1.59, -0.92, 22.55], [-1.57, 6.42, 25.57], [-7.93, 2.75, 27.13], [-1.58, 6.43, 28.68], [-6.1, -4.31, 43.31], [-5.31, 4.4, 41.8], [-2.92, 4.86, 39.87], [-2.92, -1.57, 38.02], [-5.3, 4.4, 36.48], [-2.92, 4.84, 33.74], [-6.14, -4.33, 31.99], [-3.72, 2.57, 43.31], [-1.34, 3.03, 41.8], [-5.31, -2.02, 39.87], [-6.89, -0.19, 38.02], [-1.33, 3.02, 36.48], [-5.31, -2.04, 33.75], [-3.74, 2.54, 31.99], [-6.9, -0.19, 43.31], [-4.52, 0.27, 41.8], [-2.13, 0.73, 39.87], [-3.72, 2.56, 38.02], [-4.51, 0.27, 36.48], [-2.14, 0.74, 33.8], [-6.9, -0.21, 31.97], [-2.93, -1.56, 43.31], [-2.13, 7.15, 41.8], [-6.1, 2.11, 39.87], [-6.1, -4.32, 38.02], [-2.13, 7.15, 36.48], [-6.13, 2.08, 33.75], [-2.91, -1.54, 32.01]], "relaxed_positions_A": [[-3.18, -1.83, 7.09], [-3.18, 0.01, 8.65], [-3.18, -1.82, 10.2], [-4.77, -2.75, 13.23], [-4.77, -0.92, 14.79], [-4.77, -2.75, 16.34], [-4.77, -0.92, 19.44], [-3.18, -1.83, 20.99], [-4.77, -0.92, 22.55], [-3.17, -1.84, 25.57], [-3.17, -0.01, 27.14], [-3.17, -1.84, 28.67], [-4.77, 0.93, 7.09], [-4.77, 2.76, 8.65], [-4.77, 0.93, 10.2], [-6.36, 0.0, 13.23], [-6.36, 1.83, 14.79], [-6.36, 0.0, 16.34], [-6.36, 1.83, 19.44], [-4.77, 0.92, 20.99], [-6.36, 1.83, 22.55], [-4.76, 0.91, 25.59], [-4.75, 2.75, 27.14], [-4.76, 0.91, 28.7], [-1.59, 0.93, 7.09], [-1.59, 2.76, 8.65], [-1.59, 0.93, 10.2], [-3.18, 0.0, 13.23], [-3.18, 1.83, 14.79], [-3.18, 0.0, 16.34], [-3.18, 1.83, 19.44], [-1.59, 0.92, 20.99], [-3.18, 1.83, 22.55], [-1.58, 0.92, 25.59], [-1.58, 2.75, 27.14], [-1.59, 0.91, 28.7], [-3.18, 3.68, 7.09], [-3.18, 5.51, 8.65], [-3.18, 3.68, 10.2], [-4.77, 2.75, 13.23], [-4.77, 4.59, 14.79], [-4.77, 2.75, 16.34], [-4.77, 4.59, 19.44], [-3.18, 3.67, 20.99], [-4.77, 4.59, 22.55], [-3.17, 3.66, 25.58], [-3.17, 5.5, 27.13], [-3.17, 3.68, 28.69], [-6.36, 3.68, 7.09], [-4.77, -2.74, 8.65], [-6.36, 3.68, 10.2], [0.0, 0.0, 13.23], [-6.36, -3.67, 14.79], [-7.94, 2.75, 16.34], [-6.36, -3.67, 19.44], [-6.36, 3.67, 20.99], [-6.36, -3.67, 22.55], [-6.34, 3.66, 25.59], [-4.76, -2.76, 27.13], [-6.34, 3.67, 28.7], [-6.36, -1.83, 7.09], [-6.36, 0.01, 8.65], [-6.36, -1.82, 10.2], [-1.59, 2.75, 13.23], [-1.59, 4.59, 14.79], [-1.59, 2.75, 16.34], [-1.59, 4.59, 19.44], [-6.36, -1.83, 20.99], [-1.59, 4.59, 22.55], [-6.35, -1.84, 25.59], [-6.35, -0.0, 27.14], [-6.34, -1.84, 28.7], [-1.59, 6.43, 7.09], [-0.0, 0.01, 8.65], [-1.59, 6.43, 10.2], [-3.18, 5.5, 13.23], [-1.59, -0.92, 14.79], [-3.18, 5.5, 16.34], [-1.59, -0.92, 19.44], [-1.59, 6.42, 20.99], [-1.59, -0.92, 22.55], [-1.58, 6.42, 25.59], [-7.93, 2.75, 27.14], [-1.59, 6.42, 28.7], [-6.1, -4.28, 43.3], [-5.3, 4.43, 41.79], [-2.92, 4.89, 39.86], [-2.91, -1.54, 38.01], [-5.3, 4.42, 36.45], [-2.91, 4.81, 33.77], [-6.15, -4.34, 32.03], [-3.71, 2.6, 43.3], [-1.33, 3.06, 41.79], [-5.3, -1.99, 39.86], [-6.89, -0.16, 38.01], [-1.32, 3.05, 36.46], [-5.31, -2.06, 33.78], [-3.74, 2.52, 32.03], [-6.89, -0.15, 43.3], [-4.51, 0.31, 41.79], [-2.12, 0.76, 39.86], [-3.71, 2.59, 38.01], [-4.51, 0.3, 36.45], [-2.15, 0.74, 33.84], [-6.89, -0.24, 32.02], [-2.92, -1.53, 43.3], [-2.12, 7.19, 41.79], [-6.09, 2.14, 39.86], [-6.09, -4.29, 38.01], [-2.12, 7.17, 36.45], [-6.14, 2.07, 33.76], [-2.9, -1.55, 32.09]], "largest_force_eV_per_A": 0.059}, "run_times": ["structure search with the learned potential PET-MAD and D3 (112 atoms): 146 s on 16 vCPUs (AMD EPYC).", "r²SCAN+rVV10 potentials and edges of a bulk crystal in our DFT code (3 atoms): 9 s on 16 vCPUs (AMD EPYC).", "HSE06 band edges of a bulk crystal in our DFT code (3 atoms): 17 s on 16 vCPUs (AMD EPYC).", "r²SCAN+rVV10 relaxation of a slab in our DFT code, 5 runs (28 to 112 atoms): 20 to 179 s each on 16 vCPUs (AMD EPYC, Intel Xeon).", "r²SCAN+rVV10 single point of a slab in our DFT code, 2 runs (112 atoms): 124 to 247 s each on 60 vCPUs (AMD EPYC).", "r²SCAN+rVV10 single point of a slab in our DFT code, 3 runs (28 to 84 atoms): 45 to 105 s each on 16 vCPUs (AMD EPYC, Intel Xeon)."]}